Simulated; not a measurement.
{"material": "Fm-3m Ag(100) on Pm-3m KHgF₃(100)", "family": "metals on semiconductors and insulators", "design": {"substrate": "KHgF3", "film": "Ag", "fit": 1}, "method": "One abrupt interface between two stoichiometric slabs in vacuum, at 0 K, with the film strained to the substrate. Indices are on the axes of each space group's standard setting. Each crystal was relaxed beforehand in r²SCAN+rVV10 in VASP. The learned potential PET-MAD ranked its faces and endings, and with D3 chose the arrangement, and but for magnetic metals and some other magnets set the film's thinning and inner displacements and each slab's far face, which DFT holds as they are. r²SCAN+rVV10 in our DFT code (PAW, 480 eV, dipole correction) relaxed up to 6 Å on each side of the interface, and the same atoms of each slab alone, for up to three pairs of endings. The values are those of the pair with the highest work of separation less the cost of its two cuts, which is the potential's less what the bare slabs gain in DFT. Band edges are those of the unstrained bulk crystals in HSE06, plus any spin–orbit shift from r²SCAN in VASP, lined up by the atoms' potentials in each slab's middle, and followed to the interface along any field there.", "check_against_measurements": {"summary": "The barriers were compared with published measurements on 249 pairs, whatever face was measured and with a pair's two barriers related by its measured gap, and were 0.45 eV off for electrons and 0.53 for holes (root mean square), with the largest misses on wide gaps. Their differences between two substrates under one metal beat predicting none, though for electrons only narrowly without the gaps of over 5 eV, but those between two metals on one substrate didn't: they were 0.44 eV off against 0.38, though 70% of those measured at 0.2 eV or more had the right sign. The works were compared with those of 62 pairs, mostly from liquid drops on ceramics or glass and then raised by 28% (the median by which the solid metals' calculated surface energies exceed their liquids' measured surface tensions), and were 0.76 J/m² too high on average, most of all on nitrides, SiC and diamond, and their differences were worse than predicting none (1.04 against 0.54 J/m²). The dipole is unchecked. Where two metals' barriers were calculated to differ by 0.65 eV or more, the measured difference was typically a third of that, so a ranking of metals is the calculation's, and may not hold in real contacts. The 25 electron barriers that were calculated at 0.6 eV or less, with 1.5 eV or more for holes, were 0.5 eV too low on average. About a fifth of the library was added after this comparison: most of its magnets, ordered alloys and semimetals, every crystal of over 24 atoms, and those with Pr, Nd or a noble gas. Eleven electron barriers with those metals, seven of them Cr's, were then 0.77 eV off, or 0.43 without Cr on BN, which was 2.2 eV too low. Three more were stopped unfinished.", "properties": {"electron barrier": {"bar": "missed, with an error in a change of substrate of 0.63 eV, against a bar of 0.40 and 1.31 for predicting no change", "least_change_taken_as_resolved": "0.65 eV"}, "hole barrier": {"bar": "missed, with an error in a change of substrate of 0.80 eV, against a bar of 0.40 and 1.71 for predicting no change", "least_change_taken_as_resolved": "0.8 eV"}}, "failed": {"a barrier's change between two metals on one substrate": "an error of 0.44 eV, against a bar of 0.40 and 0.38 for predicting no change", "work of separation": "an error in a change of 1.04 J/m², against a bar of 0.45 and 0.54 for predicting no change"}}, "known_limit": "Against measurements of liquid metals on crystals with a gap, this method's works of separation did worse than predicting no change. They are those of ideal, clean faces, and can be many times the measured ones, above all on diamond, SiC and nitrides.", "warnings": ["Nothing tests how far the two crystals would react in time, or whether this interface could be grown. Other faces, endings or oxygen contents can give very different values."], "caution": "Some of these results are doubtful; see the notes after them.", "substrate": {"formula": "KHgF3", "space_group": "Pm-3m", "lattice_lengths_A": [4.51, 4.51, 4.51], "face": "(100)", "cells_in_the_ending": 1, "outer_planes_before_relaxing": "HgF₂, KF at 2.3 Å", "on_the_relaxed_bare_face": "each element's outermost atom lies at a depth of 0.0 Å for F, 0.4 Å for Hg and 2.8 Å for K", "hse06_gap_eV": 2.17, "r2scan_rvv10_gap_without_spin_orbit_coupling_eV": 1.03, "spin_orbit_coupling_included": true, "bare_ionisation_energy_eV": 6.94, "bare_electron_affinity_eV": 4.78}, "film": {"formula": "Ag", "space_group": "Fm-3m", "lattice_lengths_A": [4.083, 4.083, 4.083], "face": "(100)", "cells_in_the_ending": 1, "outer_planes_before_relaxing": "Ag, Ag at 2.0 Å", "note": "The lattice lengths are the unstrained crystal's, and the bare levels the strained film's.", "bare_work_function_eV": 4.36}, "fit": "5 cells of Ag(100) on 2 of KHgF₃(100), with [031] along [011], in 40.7 Å² and 80 atoms; the film is strained by −1.2% and −1.2% in the plane and +1.6% along its normal", "values": {"electron_barrier_eV": 0.9, "hole_barrier_eV": 1.27, "work_of_separation_J_per_m2": 1.58, "shortest_distance_across_A": 2.21, "interface_dipole_eV": -1.32}, "standard_errors": {}, "definitions": {"electron_barrier_eV": "The substrate's conduction edge less the Fermi level.", "hole_barrier_eV": "The Fermi level less the substrate's valence edge.", "work_of_separation_J_per_m2": "The energy to part the interface into two relaxed slabs, with the film still strained.", "shortest_distance_across_A": "The shortest distance between an atom of the substrate and one of the film.", "interface_dipole_eV": "How far joining raises the film's levels against the substrate's, from where a common vacuum level puts them."}, "search": ["the learned potential PET-MAD, with D3's dispersion, relaxed 32 placings of 2 pairs of endings, and has a work of separation of 1.58 J/m² for this one", "KHgF₃ ends, before relaxing and in one cell of its face, in HgF₂, KF at 2.3 Å"], "other_endings": ["in the same DFT with KHgF₃ ending in KF, HgF₂ at 2.3 Å, which ranks 1.18 J/m² behind: electron barrier −0.32 eV, hole barrier 2.48 eV, dipole +0.43 eV and work of separation 0.44 J/m², with a bare ionisation energy of 6.41 eV for KHgF₃ and Ag–F nearest across (its joined cell's furthest atom, of K, moved 1.01 Å; less sure, for charge in r²SCAN's own bands, a negative barrier and states deep in a bare slab's gap)"], "bonding": "shortest distance across 2.21 Å (Ag–F, the film's atom first); contacts within 1.17 times their covalent radii and 0.7 Å of both atoms' shortest: Ag–F 9.8 per nm² at 2.21–2.31 Å, Ag–Hg 14.7 per nm² at 2.66–2.90 Å", "structure": {"cell_A": [[4.51, 4.51, 0.0], [-4.51, 4.51, 0.0], [0.0, 0.0, 46.08]], "symbols": "K F Hg F F K F Hg F F K F Hg F F K F Hg F F K F Hg F F K F Hg F F K F Hg F F K F Hg F F K F Hg F F K F Hg F F Ag Ag Ag Ag Ag Ag Ag Ag Ag Ag Ag Ag Ag Ag Ag Ag Ag Ag Ag Ag Ag Ag Ag Ag Ag Ag Ag Ag Ag Ag", "substrate_atoms": 50, "positions_from_the_learned_potential_A": [[-0.12, 8.71, 7.39], [2.13, 2.97, 7.02], [2.06, 2.16, 9.1], [-0.19, 1.91, 8.78], [-2.76, 4.45, 9.63], [4.23, 4.52, 11.43], [-1.78, 6.75, 11.27], [2.26, 2.26, 13.5], [0.0, 2.26, 13.5], [-2.26, 4.51, 13.5], [0.0, 0.0, 15.75], [2.26, 2.26, 15.75], [2.26, 2.26, 18.01], [0.0, 2.26, 18.01], [-2.26, 4.51, 18.01], [0.0, 0.0, 20.26], [2.26, 2.26, 20.26], [2.26, 2.26, 22.52], [0.0, 2.26, 22.52], [-2.26, 4.51, 22.52], [-4.24, 4.51, 24.39], [-2.08, 6.15, 24.75], [1.82, 2.63, 26.66], [-0.13, 2.35, 25.52], [-3.8, 4.33, 27.26], [-0.12, 4.2, 7.39], [-2.38, 2.97, 7.02], [2.06, 6.67, 9.1], [-0.19, 6.42, 8.78], [1.76, 4.45, 9.63], [-0.28, 4.52, 11.43], [-1.78, 2.24, 11.27], [-2.26, 2.26, 13.5], [-0.0, 6.77, 13.5], [2.26, 4.51, 13.5], [0.0, 4.51, 15.75], [-2.26, 2.26, 15.75], [-2.26, 2.26, 18.01], [-0.0, 6.77, 18.01], [2.26, 4.51, 18.01], [0.0, 4.51, 20.26], [-2.26, 2.26, 20.26], [-2.26, 2.26, 22.52], [-0.0, 6.77, 22.52], [2.26, 4.51, 22.52], [-0.02, 4.69, 24.39], [1.6, 6.91, 24.78], [2.55, 6.18, 26.66], [-0.63, 4.92, 27.06], [2.42, 4.35, 25.34], [2.65, 5.67, 39.06], [-2.76, 2.97, 37.01], [2.65, 5.67, 34.93], [-2.76, 2.96, 32.86], [2.64, 5.67, 30.77], [-2.77, 3.0, 28.82], [-3.67, 4.77, 39.06], [-0.06, 2.06, 37.01], [-3.66, 4.77, 34.93], [-0.06, 2.07, 32.86], [-3.68, 4.78, 30.82], [-0.07, 2.07, 28.7], [1.75, 2.97, 39.06], [0.85, 4.77, 37.01], [1.75, 2.97, 34.93], [0.85, 4.77, 32.86], [1.75, 2.97, 30.75], [0.92, 4.78, 28.62], [-0.06, 6.57, 39.06], [3.55, 3.87, 37.01], [-0.05, 6.58, 34.93], [3.54, 3.87, 32.86], [-0.07, 6.57, 30.8], [3.49, 3.86, 28.63], [-0.96, 3.87, 39.06], [-1.86, 5.67, 37.01], [-0.96, 3.87, 34.93], [-1.86, 5.68, 32.86], [-0.93, 3.88, 30.81], [-1.87, 5.66, 28.78]], "relaxed_positions_A": [[-0.12, 8.71, 7.39], [2.13, 2.97, 7.02], [2.06, 2.16, 9.1], [-0.19, 1.91, 8.78], [-2.76, 4.45, 9.63], [4.23, 4.52, 11.43], [-1.78, 6.75, 11.27], [2.26, 2.26, 13.5], [0.0, 2.26, 13.5], [-2.26, 4.51, 13.5], [0.0, 0.0, 15.75], [2.26, 2.26, 15.75], [2.26, 2.26, 18.01], [0.0, 2.26, 18.01], [-2.26, 4.51, 18.01], [0.0, 0.0, 20.26], [2.26, 2.26, 20.26], [2.26, 2.26, 22.52], [0.0, 2.26, 22.52], [-2.26, 4.51, 22.52], [-4.25, 4.52, 24.37], [-2.08, 6.15, 24.76], [1.82, 2.62, 26.67], [-0.13, 2.34, 25.52], [-3.8, 4.36, 27.26], [-0.12, 4.2, 7.39], [-2.38, 2.97, 7.02], [2.06, 6.67, 9.1], [-0.19, 6.42, 8.78], [1.76, 4.45, 9.63], [-0.28, 4.52, 11.43], [-1.78, 2.24, 11.27], [-2.26, 2.26, 13.5], [0.0, 6.77, 13.5], [2.26, 4.51, 13.5], [0.0, 4.51, 15.75], [-2.26, 2.26, 15.75], [-2.26, 2.26, 18.01], [0.0, 6.77, 18.01], [2.26, 4.51, 18.01], [0.0, 4.51, 20.26], [-2.26, 2.26, 20.26], [-2.26, 2.26, 22.52], [0.0, 6.77, 22.52], [2.26, 4.51, 22.52], [-0.03, 4.68, 24.36], [1.61, 6.91, 24.78], [2.54, 6.2, 26.66], [-0.63, 4.89, 27.05], [2.41, 4.35, 25.36], [2.65, 5.68, 39.06], [-2.77, 2.97, 37.02], [2.65, 5.68, 34.93], [-2.76, 2.97, 32.87], [2.65, 5.68, 30.76], [-2.78, 3.0, 28.83], [-3.67, 4.77, 39.06], [-0.06, 2.07, 37.02], [-3.67, 4.78, 34.93], [-0.06, 2.07, 32.86], [-3.69, 4.77, 30.82], [-0.07, 2.08, 28.71], [1.74, 2.97, 39.06], [0.84, 4.77, 37.02], [1.75, 2.97, 34.93], [0.86, 4.77, 32.85], [1.75, 2.97, 30.74], [0.93, 4.78, 28.62], [-0.06, 6.58, 39.06], [3.55, 3.87, 37.02], [-0.06, 6.58, 34.93], [3.54, 3.87, 32.85], [-0.07, 6.57, 30.79], [3.5, 3.85, 28.63], [-0.96, 3.87, 39.06], [-1.86, 5.68, 37.02], [-0.96, 3.87, 34.93], [-1.86, 5.68, 32.88], [-0.93, 3.89, 30.81], [-1.86, 5.65, 28.78]], "largest_force_eV_per_A": 0.044}, "notes_on_the_results": {"warnings": ["The joined cell has rearranged, moving an atom of F in KHgF₃ by 2.0 Å, and another search could end elsewhere.", "The crystals have begun to react or mix, and the values include that. These atoms have lost at least half of their shortest bonds to their own crystal, and are bonded to the other: 2 F of KHgF₃ (from Hg to Ag).", "In the joined cell, through much of the slab of KHgF₃, some distances between neighbours have changed by about 0.5 Å beyond any strain, so it may no longer have the structure that is named."]}, "run_times": ["structure search with the learned potential PET-MAD and D3 (80 atoms): 150 s on 16 vCPUs (Intel Xeon).", "r²SCAN+rVV10 potentials and edges of a bulk crystal in our DFT code (5 atoms): 4 s on 16 vCPUs (AMD EPYC).", "HSE06 band edges of a bulk crystal in our DFT code (5 atoms): 11 s on 16 vCPUs (Intel Xeon).", "r²SCAN+rVV10 relaxation of a slab in our DFT code, 5 runs (30 to 80 atoms): 31 to 233 s each on 16 vCPUs (AMD EPYC, Intel Xeon).", "r²SCAN+rVV10 single point of a slab in our DFT code, 5 runs (30 to 80 atoms): 36 to 264 s each on 16 vCPUs (AMD EPYC)."]}